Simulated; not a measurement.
{"series": "Adsorption of HfF4 on bare oxides", "what_changes": "the oxide", "about": "These values are gathered from the members' own records, and the series may have further members that aren't given here. A pair of members is compared in the methods that have both. The methods disagree on it if two put it in opposite orders, each by more than any stated margin, and it's otherwise too close to tell if one is within that margin. Signs are counted likewise. A percentage is null where the mean size is within the margin. Agreement between methods doesn't show that they're right.", "quantities": [{"quantity": "adsorption energy, in eV", "methods_and_checks": ["Plane-wave PAW DFT, with one adsorbate in a periodic slab's cell. A learned potential proposed the poses, r²SCAN+rVV10 relaxed the best, and the other functionals took its lowest structure, which they relaxed again on metals and left as it was elsewhere, so another form may be lower in them. Each value is for the lowest structure found in which the adsorbate stays whole, counted from the clean slab and the free adsorbate, and is negative for binding. A member that reacted in every start, or in effect in its lowest structure, is missing. Reactions weren't searched for and no barrier was calculated, so a member with no remark on a lower product may be only metastable too. Members can also differ in their cell, as each one's coverage shows, and unlike surfaces in their slab's thickness and in how fully they're ended."], "members": [{"member": "bare Cu₂O(111)", "note": "0.8 per nm²; Hf bonded to the surface's O at 2.06 Å; counted from a metastable form of the clean slab; its class is unchecked against measurements; its own record has a doubt", "r²SCAN+rVV10": -2.31, "rev-vdW-DF2": -1.84, "RPBE-D3": -1.61, "HSE06-D3": -2.45, "ωB97M-V": -2.65}, {"member": "bare α-MoO₃(010)", "note": "0.8 per nm²; Hf bonded to the surface's O at 2.47 Å; its class is unchecked against measurements", "r²SCAN+rVV10": -0.92, "rev-vdW-DF2": -0.56, "RPBE-D3": -0.35, "HSE06-D3": -0.7, "ωB97M-V": -0.84}, {"member": "bare monoclinic WO₃(001)", "note": "0.9 per nm²; Hf bonded to the surface's O at 2.18 Å, with 1 Hf–F bond much stretched; its class is unchecked against measurements; its own record has a doubt", "r²SCAN+rVV10": -2.05, "rev-vdW-DF2": -1.35, "RPBE-D3": -0.05, "HSE06-D3": -1.1, "ωB97M-V": -1.99}], "agreement": {"margin": 0.05, "all methods": {"on_each_member's_sign": {"agree": 2, "disagree": 0, "too_close_to_tell": 1}, "on_each_pair's_order": {"agree": 2, "disagree": 1}}, "rev-vdW-DF2 against r²SCAN+rVV10": {"on_each_member's_sign": {"agree": 3, "disagree": 0}, "on_each_pair's_order": {"agree": 3, "disagree": 0}, "mean_difference": 0.51, "mean_absolute_difference_as_percent_of_the_mean_size": 29.0, "mean_absolute_difference_in_changes_between_members_as_percent_of_their_mean_size": 24.5}, "RPBE-D3 against r²SCAN+rVV10": {"on_each_member's_sign": {"agree": 2, "disagree": 0, "too_close_to_tell": 1}, "on_each_pair's_order": {"agree": 2, "disagree": 1}, "mean_difference": 1.09, "mean_absolute_difference_as_percent_of_the_mean_size": 61.9, "mean_absolute_difference_in_changes_between_members_as_percent_of_their_mean_size": 102.9}, "HSE06-D3 against r²SCAN+rVV10": {"on_each_member's_sign": {"agree": 3, "disagree": 0}, "on_each_pair's_order": {"agree": 3, "disagree": 0}, "mean_difference": 0.343, "mean_absolute_difference_as_percent_of_the_mean_size": 24.8, "mean_absolute_difference_in_changes_between_members_as_percent_of_their_mean_size": 78.4}, "ωB97M-V against r²SCAN+rVV10": {"on_each_member's_sign": {"agree": 3, "disagree": 0}, "on_each_pair's_order": {"agree": 3, "disagree": 0}, "mean_difference": -0.0667, "mean_absolute_difference_as_percent_of_the_mean_size": 9.1, "mean_absolute_difference_in_changes_between_members_as_percent_of_their_mean_size": 30.2}}}]}